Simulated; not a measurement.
{"material": "P6₃/mmc BN(0001) on P-3m1 Nd₂O₃(0001)", "family": "junctions of semiconductors and insulators", "design": {"substrate": "Nd2O3", "film": "BN", "fit": 1}, "method": "One abrupt interface between two stoichiometric slabs in vacuum, at 0 K, with the film strained to the substrate. Indices are on the axes of each space group's standard setting. Each crystal was relaxed beforehand in r²SCAN+rVV10 in VASP. The learned potential PET-MAD ranked its faces and endings, and with D3 chose the arrangement, and but for magnetic metals and some other magnets set the film's thinning and inner displacements and each slab's far face, which DFT holds as they are. r²SCAN+rVV10 in our DFT code (PAW, 480 eV, dipole correction) relaxed up to 6 Å on each side of the interface, and the same atoms of each slab alone, for up to three pairs of endings. The values are those of the pair with the highest work of separation less the cost of its two cuts, which is the potential's less what the bare slabs gain in DFT. Band edges are those of the unstrained bulk crystals in HSE06, plus any spin–orbit shift from r²SCAN in VASP, lined up by the atoms' potentials in each slab's middle, and followed to the interface along any field there.", "check_against_measurements": {"summary": "The valence offsets were compared with published measurements on 103 pairs, whatever face was measured, and the conduction offsets on 40, many of them derived from measured gaps. They were 0.91 and 0.93 eV off (root mean square). Half of the valence offsets were within 0.38 eV, but 19 missed by over 1 eV, and the worst by 3.9 eV. Sorted afterwards, those with a face that is said to be made neutral by a partly filled plane, or with a warning of a field, did no better than predicting no change, and those with a gap of over 6 eV were about 1.2 eV off. The work and the dipole are unchecked. About a fifth of the library was added after this comparison: most of its magnets, ordered alloys and semimetals, every crystal of over 24 atoms, and those with Pr, Nd or a noble gas.", "properties": {"valence offset": {"bar": "missed, with a mean error in a change of 0.92 eV, against a bar of 0.35 and 1.76 for predicting no change", "least_change_taken_as_resolved": "0.95 eV"}, "conduction offset": {"bar": "missed, with a mean error in a change of 0.70 eV, against a bar of 0.35 and 1.42 for predicting no change", "least_change_taken_as_resolved": "0.95 eV"}}}, "warnings": ["The 4f electrons of Nd are held in the core, as for a trivalent atom, by pslibrary's PAW files with an added f projector that was set by agreement with VASP.", "In real Nd₂O₃, 4f levels can lie inside this gap, which may then be narrower by half an eV or more, and neither code has them.", "Nothing tests how far the two crystals would react in time, or whether this interface could be grown. Other faces, endings or oxygen contents can give very different values."], "substrate": {"formula": "Nd2O3", "space_group": "P-3m1", "lattice_lengths_A": [3.841, 3.841, 5.984], "face": "(0001)", "cells_in_the_ending": 1, "outer_planes_before_relaxing": "O, Nd at 0.6 Å, O at 2.1 Å", "on_the_relaxed_bare_face": "each element's outermost atom lies at a depth of 0.0 Å for O and 0.6 Å for Nd", "hse06_gap_eV": 5.27, "r2scan_rvv10_gap_without_spin_orbit_coupling_eV": 4.22, "spin_orbit_coupling_included": true, "bare_ionisation_energy_eV": 6.74, "bare_electron_affinity_eV": 1.46}, "film": {"formula": "BN", "space_group": "P6_3/mmc", "lattice_lengths_A": [2.502, 2.502, 6.471], "face": "(0001)", "cells_in_the_ending": 1, "outer_planes_before_relaxing": "BN, BN at 3.2 Å", "on_the_relaxed_bare_face": "each element's outermost atom lies at a depth of 0.0 Å for N and 0.0 Å for B", "note": "The lattice lengths are the unstrained crystal's, and the bare levels the strained film's.", "hse06_gap_eV": 5.52, "r2scan_rvv10_gap_without_spin_orbit_coupling_eV": 4.72, "spin_orbit_coupling_included": false, "bare_ionisation_energy_eV": 6.69, "bare_electron_affinity_eV": 1.17}, "fit": "7 cells of BN(0001) on 3 of Nd₂O₃(0001), with [5-4-10] along [1-100], in 38.3 Å² and 144 atoms; the film is strained by +0.5% and +0.5% in the plane and +0.5% along its normal", "values": {"valence_offset_eV": -0.14, "conduction_offset_eV": 0.11, "work_of_separation_J_per_m2": 0.38, "shortest_distance_across_A": 3.09, "interface_dipole_eV": -0.18, "alignment": "between types I and II, as the two conduction edges are nearly level"}, "standard_errors": {}, "definitions": {"valence_offset_eV": "The film's valence edge less the substrate's.", "conduction_offset_eV": "The film's conduction edge less the substrate's.", "work_of_separation_J_per_m2": "The energy to part the interface into two relaxed slabs, with the film still strained.", "shortest_distance_across_A": "The shortest distance between an atom of the substrate and one of the film.", "interface_dipole_eV": "How far joining raises the film's levels against the substrate's, from where a common vacuum level puts them."}, "search": ["the learned potential PET-MAD, with D3's dispersion, relaxed 32 placings, and has a work of separation of 0.36 J/m² for this one", "Nd₂O₃ ends, before relaxing and in one cell of its face, in O, Nd at 0.6 Å, O at 2.1 Å", "BN ends, before relaxing and in one cell of its face, in BN, BN at 3.2 Å", "the potential has no spin, and was given La in place of Nd"], "other_endings": [], "bonding": "shortest distance across 3.09 Å (B–O, the film's atom first); contacts within 1.17 times their covalent radii and 0.7 Å of both atoms' shortest: none", "structure": {"cell_A": [[0.0, 6.653, 0.0], [-5.762, -3.327, 0.0], [0.0, 0.0, 56.0]], "symbols": "O Nd O Nd O O Nd O Nd O O Nd O Nd O O Nd O Nd O O Nd O Nd O O Nd O Nd O O Nd O Nd O O Nd O Nd O O Nd O Nd O O Nd O Nd O O Nd O Nd O O Nd O Nd O B N B N B N B N B N B N B N B N B N B N B N B N B N B N B N B N B N B N B N B N B N B N B N B N B N B N B N B N B N B N B N B N B N B N B N B N B N B N B N B N B N B N", "substrate_atoms": 60, "positions_from_the_learned_potential_A": [[-3.84, 2.22, 6.85], [-1.92, 1.11, 7.53], [-3.84, 0.01, 9.1], [-3.84, 2.22, 10.63], [-1.92, 1.11, 11.32], [-3.84, 2.22, 13.14], [-1.92, 1.11, 13.78], [-3.84, 0.0, 15.25], [-3.84, 2.22, 16.73], [-1.92, 1.11, 17.37], [-3.84, 2.22, 19.12], [-1.92, 1.11, 19.76], [-3.84, 0.0, 21.24], [-3.84, 2.22, 22.72], [-1.92, 1.11, 23.36], [-3.84, 2.22, 25.16], [-1.92, 1.11, 25.86], [-3.84, 0.0, 27.39], [-3.84, 2.22, 28.97], [-1.92, 1.11, 29.61], [-0.0, 2.22, 6.85], [-3.84, 4.43, 7.53], [-5.76, -3.32, 9.1], [-0.0, 2.22, 10.63], [-3.84, -2.22, 11.32], [-5.76, -1.11, 13.14], [-3.84, -2.22, 13.78], [0.0, 0.0, 15.25], [-5.76, -1.11, 16.73], [-3.84, -2.22, 17.37], [-5.76, -1.11, 19.12], [-3.84, -2.22, 19.76], [0.0, 0.0, 21.24], [-5.76, -1.11, 22.72], [-3.84, -2.22, 23.36], [-0.0, 2.22, 25.16], [-3.84, -2.22, 25.86], [-5.76, -3.32, 27.38], [-0.01, 2.22, 28.97], [-3.85, -2.22, 29.62], [-1.92, 5.54, 6.85], [-0.0, 4.43, 7.53], [-1.92, 3.33, 9.1], [-1.92, -1.11, 10.63], [-5.76, 1.11, 11.32], [-1.92, 5.54, 13.14], [-0.0, 4.44, 13.78], [-1.92, 3.33, 15.25], [-1.92, 5.54, 16.73], [-0.0, 4.44, 17.37], [-1.92, 5.54, 19.12], [-0.0, 4.44, 19.76], [-1.92, 3.33, 21.24], [-1.92, 5.54, 22.72], [-0.0, 4.44, 23.36], [-1.92, -1.11, 25.16], [-0.0, 4.44, 25.86], [-1.92, 3.33, 27.39], [-1.93, -1.11, 28.97], [-0.0, 4.44, 29.61], [-4.5, 2.87, 49.15], [-3.4, 3.82, 49.15], [-3.4, 3.84, 45.8], [-4.5, 2.89, 45.8], [-4.5, 2.89, 42.43], [-3.4, 3.84, 42.43], [-3.4, 3.84, 39.18], [-4.5, 2.89, 39.18], [-4.49, 2.88, 35.81], [-3.4, 3.83, 35.81], [-3.35, 3.83, 32.47], [-4.45, 2.87, 32.46], [-2.03, 3.35, 49.15], [-0.93, 4.3, 49.15], [-0.93, 4.31, 45.8], [-2.03, 3.36, 45.8], [-2.03, 3.36, 42.43], [-0.93, 4.31, 42.43], [-0.93, 4.31, 39.18], [-2.03, 3.36, 39.18], [-2.02, 3.35, 35.81], [-0.93, 4.3, 35.81], [-0.88, 4.29, 32.47], [-1.98, 3.35, 32.43], [-2.85, 0.97, 49.15], [-1.75, 1.92, 49.15], [-1.75, 1.94, 45.8], [-2.85, 0.99, 45.8], [-2.85, 0.99, 42.43], [-1.75, 1.94, 42.43], [-1.75, 1.94, 39.18], [-2.85, 0.99, 39.18], [-2.85, 0.98, 35.81], [-1.75, 1.93, 35.81], [-1.71, 1.92, 32.47], [-2.81, 0.97, 32.54], [-5.32, 0.5, 49.15], [-4.22, 1.45, 49.15], [-4.22, 1.46, 45.8], [-5.32, 0.51, 45.8], [-5.32, 0.51, 42.43], [-4.22, 1.46, 42.43], [-4.22, 1.46, 39.18], [-5.32, 0.51, 39.18], [-5.32, 0.5, 35.81], [-4.22, 1.45, 35.81], [-4.18, 1.44, 32.53], [-5.28, 0.49, 32.55], [-0.38, 1.45, 49.15], [-5.05, -0.93, 49.15], [-5.04, -0.92, 45.8], [-0.38, 1.46, 45.8], [-0.38, 1.46, 42.43], [-5.05, -0.91, 42.43], [-5.05, -0.91, 39.18], [-0.38, 1.46, 39.18], [-0.38, 1.45, 35.81], [-5.04, -0.92, 35.81], [-5.0, -0.93, 32.53], [-0.34, 1.45, 32.46], [-1.2, 5.72, 49.15], [-0.11, 0.02, 49.15], [-0.11, 0.03, 45.8], [-1.2, 5.74, 45.8], [-1.2, 5.74, 42.43], [-0.11, 0.04, 42.43], [-0.11, 0.04, 39.18], [-1.2, 5.74, 39.18], [-1.2, 5.73, 35.81], [-0.1, 0.03, 35.81], [-0.06, 0.02, 32.46], [-1.16, 5.72, 32.46], [-3.67, -1.4, 49.15], [-2.58, -0.45, 49.15], [-2.57, -0.44, 45.8], [-3.67, -1.39, 45.8], [-3.67, -1.39, 42.43], [-2.58, -0.44, 42.43], [-2.58, -0.44, 39.18], [-3.67, -1.39, 39.18], [-3.67, -1.4, 35.81], [-2.57, -0.45, 35.81], [-2.54, -0.45, 32.53], [-3.63, -1.4, 32.55]], "relaxed_positions_A": [[-3.84, 2.22, 6.85], [-1.92, 1.11, 7.53], [-3.84, 0.01, 9.1], [-3.84, 2.22, 10.63], [-1.92, 1.11, 11.32], [-3.84, 2.22, 13.14], [-1.92, 1.11, 13.78], [-3.84, 0.0, 15.25], [-3.84, 2.22, 16.73], [-1.92, 1.11, 17.37], [-3.84, 2.22, 19.12], [-1.92, 1.11, 19.76], [-3.84, 0.0, 21.24], [-3.84, 2.22, 22.72], [-1.92, 1.11, 23.36], [-3.84, 2.22, 25.11], [-1.92, 1.11, 25.76], [-3.84, -0.0, 27.23], [-3.84, 2.22, 28.74], [-1.92, 1.11, 29.37], [-0.0, 2.22, 6.85], [-3.84, 4.43, 7.53], [-5.76, -3.32, 9.1], [-0.0, 2.22, 10.63], [-3.84, -2.22, 11.32], [-5.76, -1.11, 13.14], [-3.84, -2.22, 13.78], [0.0, 0.0, 15.25], [-5.76, -1.11, 16.73], [-3.84, -2.22, 17.37], [-5.76, -1.11, 19.12], [-3.84, -2.22, 19.76], [0.0, 0.0, 21.24], [-5.76, -1.11, 22.72], [-3.84, -2.22, 23.36], [-0.0, 2.22, 25.11], [-3.84, -2.22, 25.76], [-5.76, -3.33, 27.24], [-0.0, 2.21, 28.73], [-3.84, -2.22, 29.38], [-1.92, 5.54, 6.85], [-0.0, 4.43, 7.53], [-1.92, 3.33, 9.1], [-1.92, -1.11, 10.63], [-5.76, 1.11, 11.32], [-1.92, 5.54, 13.14], [0.0, 4.44, 13.78], [-1.92, 3.33, 15.25], [-1.92, 5.54, 16.73], [0.0, 4.44, 17.37], [-1.92, 5.54, 19.12], [0.0, 4.44, 19.76], [-1.92, 3.33, 21.24], [-1.92, 5.54, 22.72], [0.0, 4.44, 23.36], [-1.92, -1.11, 25.11], [0.0, 4.43, 25.76], [-1.92, 3.33, 27.24], [-1.92, -1.11, 28.74], [0.0, 4.43, 29.38], [-4.49, 2.86, 48.94], [-3.39, 3.81, 48.94], [-3.39, 3.82, 45.58], [-4.48, 2.87, 45.58], [-4.49, 2.87, 42.21], [-3.39, 3.82, 42.21], [-3.39, 3.82, 38.96], [-4.49, 2.87, 38.96], [-4.48, 2.88, 35.7], [-3.39, 3.83, 35.71], [-3.37, 3.83, 32.37], [-4.47, 2.87, 32.36], [-2.02, 3.33, 48.94], [-0.92, 4.28, 48.94], [-0.92, 4.3, 45.58], [-2.01, 3.35, 45.58], [-2.02, 3.35, 42.21], [-0.92, 4.3, 42.21], [-0.92, 4.3, 38.96], [-2.02, 3.35, 38.96], [-2.01, 3.35, 35.7], [-0.92, 4.3, 35.7], [-0.9, 4.29, 32.37], [-2.0, 3.35, 32.36], [-2.84, 0.96, 48.94], [-1.74, 1.91, 48.94], [-1.74, 1.92, 45.58], [-2.84, 0.97, 45.58], [-2.84, 0.97, 42.21], [-1.74, 1.92, 42.21], [-1.74, 1.92, 38.96], [-2.84, 0.97, 38.96], [-2.84, 0.98, 35.7], [-1.74, 1.93, 35.7], [-1.73, 1.92, 32.37], [-2.82, 0.97, 32.44], [-5.31, 0.48, 48.94], [-4.21, 1.43, 48.94], [-4.21, 1.45, 45.58], [-5.31, 0.5, 45.58], [-5.31, 0.5, 42.21], [-4.21, 1.45, 42.21], [-4.21, 1.45, 38.96], [-5.31, 0.5, 38.96], [-5.31, 0.5, 35.7], [-4.21, 1.45, 35.71], [-4.2, 1.44, 32.43], [-5.29, 0.49, 32.45], [-0.37, 1.43, 48.94], [-5.03, -0.94, 48.94], [-5.03, -0.93, 45.58], [-0.37, 1.45, 45.58], [-0.37, 1.45, 42.21], [-5.03, -0.93, 42.21], [-5.03, -0.93, 38.96], [-0.37, 1.45, 38.96], [-0.37, 1.45, 35.7], [-5.03, -0.92, 35.71], [-5.01, -0.93, 32.44], [-0.35, 1.45, 32.36], [-1.19, 5.71, 48.94], [-0.1, 0.01, 48.94], [-0.09, 0.02, 45.58], [-1.19, 5.72, 45.58], [-1.19, 5.72, 42.21], [-0.1, 0.02, 42.21], [-0.1, 0.02, 38.96], [-1.19, 5.72, 38.96], [-1.19, 5.73, 35.7], [-0.09, 0.03, 35.7], [-0.08, 0.02, 32.35], [-1.18, 5.72, 32.35], [-3.66, -1.42, 48.94], [-2.57, -0.47, 48.94], [-2.56, -0.46, 45.58], [-3.66, -1.41, 45.58], [-3.66, -1.4, 42.21], [-2.57, -0.45, 42.21], [-2.57, -0.45, 38.96], [-3.66, -1.4, 38.96], [-3.66, -1.4, 35.7], [-2.56, -0.45, 35.71], [-2.55, -0.45, 32.42], [-3.64, -1.4, 32.45]], "largest_force_eV_per_A": 0.078}, "run_times": ["structure search with the learned potential PET-MAD and D3 (144 atoms): 464 s on 16 vCPUs (AMD EPYC).", "r²SCAN+rVV10 potentials and edges of a bulk crystal in our DFT code, 2 runs (4 to 5 atoms): 3 to 8 s each on 16 vCPUs (AMD EPYC).", "HSE06 band edges of a bulk crystal in our DFT code (5 atoms): 29 s on 16 vCPUs (AMD EPYC).", "HSE06 band edges of a bulk crystal in our DFT code (4 atoms): 4 s on 16 vCPUs (AMD EPYC).", "r²SCAN+rVV10 relaxation of a slab in our DFT code, 3 runs (60 to 144 atoms): 27 to 1,424 s each on 16 vCPUs (AMD EPYC, Intel Xeon).", "r²SCAN+rVV10 single point of a slab in our DFT code, 3 runs (60 to 144 atoms): 25 to 215 s each on 16 vCPUs (AMD EPYC, Intel Xeon)."]}